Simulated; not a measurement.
{"formula": "Lu5Ge3O", "space_group": "I4/mcm", "property": "plasma frequency and Fermi velocity", "method": {"name": "r²SCAN", "program": "The DFT code and BoltzTraP2 26.3.1", "known_error": "In our tests on 28 metals, its plasma frequencies missed the measured ones by 13% in the median and were mostly too high, most of all in the magnets Fe and FeSn, at 1.7 and 2.6 times the measured."}, "notes": ["BoltzTraP2 interpolated the bands from 905 irreducible k-points. The sums over the Fermi surface are at 300 K, without spin–orbit coupling. The plasma frequency is Drude's, unscreened. All electrons are taken to have one mean free path λ, which isn't calculated. Correlations that make electrons heavier are left out.", "These are the figures of the magnetic order that is given, and can change much with that order."], "caution": "The crystal's structure or ground state is in some doubt; see the notes after the results.", "values": {"plasma_frequency_eV": 1.91, "rms_fermi_velocity_1e5_m_per_s": 2.64, "resistivity_times_mean_free_path_1e-16_ohm_m2": 42.1, "lowest_plasma_frequency_eV": 1.32, "highest_plasma_frequency_eV": 2.14, "resistivity_times_mean_free_path_along_best_axis_1e-16_ohm_m2": 36.0, "resistivity_times_mean_free_path_along_worst_axis_1e-16_ohm_m2": 63.2, "spin_polarisation_of_current_percent": 43}, "structure": {"cell": {"a": 7.613, "c": 13.002}, "sites": [["Lu", "4c", 0, 0, 0], ["Lu", "16l", 0.1538, 0.6538, 0.1442], ["Ge", "4a", 0, 0, 0.25], ["Ge", "8h", 0.3531, 0.8531, 0], ["O", "4b", 0, 0.5, 0.25]], "relaxed_in": "r²SCAN", "starting_structure": "a guess, made by putting other elements into a known structure and scaling its cell"}, "ground_state": {"method": "r²SCAN", "program": "dft", "energy_above_hull_meV_per_atom": 33, "magnetic_order": "ferromagnetic"}, "notes_on_the_results": {"notes": ["The plasma frequency is 2.14 eV in the ab plane and 1.32 along c, with a root mean square of 1.91.", "The resistivity times λ is 36.0 × 10⁻¹⁶ Ω m² in the ab plane and 63.2 along c, with a harmonic mean of 42.1.", "The mean plasma frequency is 1.61 eV for the majority spin and 1.02 eV for the minority spin, which add in squares. In these sums the two spins have 0.37 and 0.04 states per eV and atom, with root-mean-square velocities of 2.36 and 4.38 × 10⁵ m/s. With one relaxation time, the current's spin polarisation is 43%, in favour of the majority spin.", "The remaining notes are on the crystal's structure and ground state.", "The crystal lies 33 meV per atom above another structure of this formula, one built by analogy with a form of La₅Ge₃O, in space group P6_3/mcm.", "DFT often gives a metal weak moments that the real one lacks, so this one's may not be real."]}, "run_times": {"this_property": ["r²SCAN single point with band energies, 10 runs (18 atoms, 245 k-points, spin-polarised): from 35 s (bands at 27 k-points) to 3.1 min (bands at 320 k-points) on 16 vCPUs (AMD EPYC), summing to 21 min.", "BoltzTraP2, band interpolation and Boltzmann transport, 5 runs (18 atoms, 13 bands): from 5 s (27 irreducible k-points) to 15 s (905 irreducible k-points) on 4 vCPUs (AMD EPYC), summing to 37 s.", "Together these used 5.7 vCPU-hours."]}}